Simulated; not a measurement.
{"formula": "Hf4GeAs7", "space_group": "Pm", "property": "orbital make-up of the electronic states", "method": {"name": "r²SCAN, with Löwdin's projections of the states", "program": "our DFT code", "known_error": "In our tests on 61 crystals, our DFT code and VASP agreed within 0.05 eV on a centre and 1 point on a share nine times in ten, but another choice of orbitals often changes a share by 10 to 60% of itself, and typically moves a centre by 0.1 eV, or by 0.3 for an early metal's d and 0.7 for a metal's p."}, "notes": ["Our DFT code projects the states on free atoms' orbitals, made orthogonal by Löwdin's method, and our own script averages over energy, so counts and shares are approximate.", "A shell's centre is the mean energy of the middle 80% of its filled states, over all its element's atoms, and its marks are the means around their 10% and 90% points. Its count includes its share of the bonds, so a formally empty shell has one too.", "Energies are from the Fermi level, and states are counted down to −17 eV. A shell may have gaps between its marks, so its centre is a mean and needn't be a level. Weight in a distant band can pull a mark far out, and the centre too.", "Densities of states are of both spins, and are converged to about 5%, except beside narrow peaks and in dips. Those at the Fermi level are averaged over about 0.1 eV, so beside a steep edge they take in its tail.", "The rest of the states lies in shells that aren't named, such as most elements' outer s, or in no orbital, as between the atoms. Most metals' empty p shells aren't projected on, so their neighbours' counts and shares take in part of that weight.", "These states are calculated without spin–orbit coupling, which would split Hf 5d."], "values": {"filled_shells": {"Hf 5d": {"electrons_per_atom": 3.1, "centre_eV": -3.17, "lower_mark_eV": null, "upper_mark_eV": -0.8}, "Ge 4s": {"electrons_per_atom": 1.4, "centre_eV": -8.51, "lower_mark_eV": -12.8, "upper_mark_eV": -2.7}, "Ge 4p": {"electrons_per_atom": 2.7, "centre_eV": null, "lower_mark_eV": null, "upper_mark_eV": -1.0}, "As 4s": {"electrons_per_atom": 1.6, "centre_eV": -11.11, "lower_mark_eV": -13.5, "upper_mark_eV": -6.1}, "As 4p": {"electrons_per_atom": 3.5, "centre_eV": -3.44, "lower_mark_eV": -7.2, "upper_mark_eV": -1.1}}, "states_at_the_fermi_level_per_eV_per_atom": 0.17, "mean_states_per_eV_per_atom_in_ranges_from_the_fermi_level": {"−1.5 to 0 eV": 0.43, "−0.3 to 0 eV": 0.26, "0 to 0.3 eV": 0.13, "0 to 1.5 eV": 0.2}, "shares_at_the_fermi_level_percent": {"As 4p": 49, "Hf 5d": 35, "As 4s": 6, "Ge 4p": 4, "Ge 4s": 2, "the rest": 4}, "states_at_the_fermi_level_per_eV_per_atom_of_its_element": {"Hf 5d": 0.18, "Ge 4s": 0.038, "Ge 4p": 0.091, "As 4s": 0.018, "As 4p": 0.15}}, "structure": {"cell": {"a": 6.76, "b": 3.67, "c": 9.04, "beta": 90}, "sites": [["Hf", "1a", 0, 0, 0], ["Hf", "1a", 0.4949, 0, 0.819], ["Hf", "1b", 0.0417, 0.5, 0.4949], ["Hf", "1b", 0.5423, 0.5, 0.3244], ["Ge", "1a", 0.3966, 0, 0.1151], ["As", "1a", 0.3516, 0, 0.5118], ["As", "1a", 0.8521, 0, 0.3081], ["As", "1a", 0.8907, 0, 0.7024], ["As", "1b", 0.1604, 0.5, 0.1994], ["As", "1b", 0.1845, 0.5, 0.8082], ["As", "1b", 0.6506, 0.5, 0.6172], ["As", "1b", 0.6786, 0.5, 0.0114]], "relaxed_in": "r²SCAN", "starting_structure": "a guess, made by putting other elements into another crystal's structure, and relaxing or resizing it with learned potentials"}, "ground_state": {"method": "r²SCAN", "program": "our DFT code", "energy_above_hull_meV_per_atom": 5, "magnetic_order": "none"}, "notes_on_the_results": {"notes": ["Part of Ge 4p lies far down, among the s bands, which pull its lower mark down to −10.3 eV, and can pull its centre too, which comes out at −3.78 eV, so neither is given as a value.", "Part of Hf 5d lies far down, among the s bands, which pull its lower mark down to −9.5 eV, so that isn't given as a value.", "Within 1.5 eV of the Fermi level the density of states, per eV and atom and averaged over about 0.1 eV, is highest (0.64) at −1.30 eV. Within 1.5 eV of the Fermi level it is lowest (0.10) at +0.60 eV."]}, "run_times": {"this_property": ["Our DFT code, r²SCAN single point with density of states (12 atoms, 240 k-points, 1,440-point k-mesh for the density of states): 2.4 min on 16 vCPUs (AMD EPYC)."]}}